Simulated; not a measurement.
{"formula": "CuAl5Te8", "space_group": "C2", "property": "lattice thermal conductivity", "of": {"temperature_K": 300}, "method": {"name": "the phonons' Boltzmann equation with three-phonon, four-phonon and isotope scattering, and wave-like tunnelling between branches, on forces from r²SCAN+rVV10", "program": "The DFT code, phono3py 4.13 and FourPhonon 1.3, with our own scripts for the force constants", "known_error": "In our test of r²SCAN near 300 K on 44 crystals that are bonded in three dimensions, it lay typically 13% above single crystals' measured values and 50% above polycrystals', and one in ten was off by a factor of 2."}, "notes": ["The crystal is taken as perfectly ordered, and any mixing of its elements on one kind of site, as in a solid solution, would usually lower the conductivity, and greatly if their masses differ widely.", "The conductivity is a mean over directions, for the perfect lattice as it is at 0 K, whether or not that survives to this temperature.", "The force constants were fitted to the forces in 142 randomly displaced supercells, with Born charges found by perturbation theory with r²SCAN.", "The strongest bonds set the cubic forces' share, which says little of a loosely held atom.", "The carriers' medians are weighted by the heat that each mode carries, and that of the free path needn't be the product of the other two. These medians follow whichever modes still carry the heat, so more scattering can raise them.", "Branches are counted from the lowest at each wavevector.", "The phonons' mesh has 490 wavevectors, and a listed mode's share of the heat is that of all its equivalent wavevectors together. The modes nearest Γ also stand for the longer waves that the mesh misses, so their shares, and those of the lowest frequencies, depend on the mesh.", "Tunnelling between branches is in the conductivity, and is left out of the shares of the heat and of the medians.", "The grains' walls are taken to scatter every phonon. The values by axis within one grain include tunnelling.", "An element's sites are numbered in the order in which the structure lists them.", "Wavevectors q are in the reciprocal axes of the conventional cell.", "The values leave out spin–orbit coupling.", "The remaining notes are on the crystal's structure and ground state.", "r²SCAN+rVV10 puts Cu's and Ag's filled d levels too high, so such a compound's gap is typically 0.6 to 1.1 eV too narrow, and can close.", "With spin–orbit coupling a gap in r²SCAN+rVV10 is usually too narrow, so it needn't be nearer the real one than the gap without."], "structure": {"cell": {"a": 8.445, "b": 11.824, "c": 8.45, "beta": 89.91}, "sites": [["Cu", "2a", 0, 0, 0], ["Al", "2a", 0, 0.488, 0], ["Al", "2b", 0, 0.0107, 0.5], ["Al", "2b", 0, 0.499, 0.5], ["Al", "4c", 0.237, 0.2493, 0.7545], ["Te", "4c", 0.009, 0.6318, 0.7524], ["Te", "4c", 0.0194, 0.1299, 0.2441], ["Te", "4c", 0.243, 0.8686, 0.9879], ["Te", "4c", 0.2466, 0.8678, 0.5146]], "relaxed_in": "r²SCAN+rVV10", "starting_structure": "a guess, made by putting other elements into another crystal's structure, and relaxing or resizing it with learned potentials"}, "values": {"conductivity_W_per_m_K": 5.4, "conductivity_by_axis_W_per_m_K": {"a": 5.3, "b": 5.5, "c": 5.5}, "isotopically_pure_conductivity_W_per_m_K": 5.6, "conductivity_in_100_nm_grains_W_per_m_K": 2.8, "conductivity_by_axis_within_one_100_nm_grain_W_per_m_K": {"a": 2.8, "b": 2.8, "c": 2.9}, "frequency_below_which_heat_is_carried_in_100_nm_grains_cm-1": {"50%": 43, "90%": 87}, "percent_of_heat_by_the_lowest_three_branches_in_100_nm_grains": 58, "lattice_thermal_diffusivity_mm2_per_s": 4.3, "isochoric_heat_capacity_MJ_per_m3_K": 1.28, "heat_carriers": {"median_free_path_nm": 100, "median_speed_km_per_s": 1.9, "median_lifetime_ps": 50, "percent_of_heat_capacity_that_carries_half_the_heat": 1.2}, "frequency_below_which_heat_is_carried_cm-1": {"50%": 35, "90%": 74}, "percent_of_heat_by_frequency_cm-1": {"0 to 20": 20, "20 to 30": 20, "30 to 40": 24, "40 to 50": 16, "50 to 60": 5, "60 to 70": 3, "70 to 80": 4, "80 to 90": 3, "over 90": 5}, "percent_of_heat_by_branch": {"1": 31, "2": 25, "3": 19, "4": 6, "5": 1, "6": 1, "7 to 42": 16}, "modes_that_carry_the_most_heat": [{"branch": 3, "at": "q = (0, 1/5, 0)", "equivalent_wavevectors": 2, "frequency_cm-1": 19, "speed_km_per_s": 3.3, "lifetime_ps": 130, "percent_of_heat": 2.0}, {"branch": 3, "at": "q = (0, 0, 1/7)", "equivalent_wavevectors": 2, "frequency_cm-1": 21, "speed_km_per_s": 3.6, "lifetime_ps": 99, "percent_of_heat": 1.8}, {"branch": 3, "at": "q = (1/7, 0, 0)", "equivalent_wavevectors": 2, "frequency_cm-1": 21, "speed_km_per_s": 3.6, "lifetime_ps": 96, "percent_of_heat": 1.8}, {"branch": 3, "at": "q = (1/7, 1/5, 0)", "equivalent_wavevectors": 4, "frequency_cm-1": 32, "speed_km_per_s": 3.7, "lifetime_ps": 52, "percent_of_heat": 1.7}, {"branch": 3, "at": "q = (0, 1/5, 1/7)", "equivalent_wavevectors": 4, "frequency_cm-1": 31, "speed_km_per_s": 3.7, "lifetime_ps": 47, "percent_of_heat": 1.6}, {"branch": 1, "at": "q = (0, 1/5, 1/7)", "equivalent_wavevectors": 4, "frequency_cm-1": 15, "speed_km_per_s": 1.9, "lifetime_ps": 180, "percent_of_heat": 1.4}, {"branch": 2, "at": "q = (1/7, 1/5, 0)", "equivalent_wavevectors": 4, "frequency_cm-1": 16, "speed_km_per_s": 2.1, "lifetime_ps": 140, "percent_of_heat": 1.4}, {"branch": 2, "at": "q = (0, 1/5, 0)", "equivalent_wavevectors": 2, "frequency_cm-1": 14, "speed_km_per_s": 2.4, "lifetime_ps": 170, "percent_of_heat": 1.4}], "heat_capacity_weighted_anharmonic_linewidth_percent_of_frequency": 0.82, "cubic_forces_at_classical_thermal_displacements_percent_of_harmonic": 18, "four_phonon_percent_of_heat_carrying_phonons_scattering": 9, "tunnelling_percent_of_conductivity": 1}, "ground_state": {"method": "r²SCAN+rVV10", "program": "dft", "energy_above_hull_meV_per_atom": 0, "magnetic_order": "none"}, "notes_on_the_results": {"notes": ["The conductivity would be 10% higher without four-phonon scattering, and 1% lower in the relaxation-time approximation.", "Our own correction for the longest sound waves, which phono3py's mesh samples poorly, gives 12% of the conductivity.", "By the fitted force constants, the lowest optical mode at Γ is 39 cm⁻¹, with 81% of its kinetic energy on Te (31% on Te1 and 26% on Te2) and 12% on Al; and the lowest mode of the waves that double the cell, at q = (0, 0, 1/2), is 31 cm⁻¹, moving the atoms mostly along a, with 80% of its kinetic energy on Te (41% on Te3 and 19% on Te1) and 12% on Cu. Under 40 cm⁻¹ the fit can be off by tens of cm⁻¹, and can hide a weak instability. A mode can be low because its atoms are heavy, so these shares needn't show which atom is held most loosely.", "A separate calculation of its harmonic spectrum, by frozen waves, found no imaginary mode at its own wavevectors."]}, "run_times": {"this_property": ["Drawing of randomly displaced supercells: 3 s on 4 vCPUs (AMD EPYC).", "r²SCAN+rVV10 single point, 146 runs: from 5 s (42 atoms, 4 k-points) to 57 s (70 atoms, 2×2×2 k-mesh) on 16 vCPUs, summing to 55 min.", "r²SCAN DFPT permittivity and Born charges with their ground state (14 atoms, 63 k-points, further k-points of its own for the field's response): 1.9 min on 16 vCPUs (Intel Xeon).", "phono3py and FourPhonon, phonon Boltzmann transport with three-phonon scattering and randomly sampled four-phonon processes, after a fit of force constants to given forces (14 atoms, 490 three-phonon q-points): 9.7 min on 16 vCPUs (AMD EPYC).", "Together these used 18 vCPU-hours."]}}